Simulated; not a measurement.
{"formula": "AuCr2Te4", "space_group": "Fd-3m", "property": "plasma frequency and Fermi velocity", "method": {"name": "r²SCAN+rVV10", "program": "The DFT code and BoltzTraP2 26.3.1", "known_error": "In our tests on 28 metals, its plasma frequencies missed the measured ones by 13% in the median and were mostly too high, most of all in the magnets Fe and FeSn, at 1.7 and 2.6 times the measured."}, "notes": ["BoltzTraP2 interpolated the bands from 29 irreducible k-points. The sums over the Fermi surface are at 300 K, without spin–orbit coupling. The plasma frequency is Drude's, unscreened. All electrons are taken to have one mean free path λ, which isn't calculated. Correlations that make electrons heavier are left out.", "These are the figures of the magnetic order that is given, and can change much with that order.", "The remaining notes are on the crystal's structure and ground state.", "r²SCAN+rVV10 can give a metal moments that are too large, or that the real one lacks, and can choose the wrong order."], "values": {"plasma_frequency_eV": 2.78, "rms_fermi_velocity_1e5_m_per_s": 4.74, "resistivity_times_mean_free_path_1e-16_ohm_m2": 32.9, "spin_polarisation_of_current_percent": 1}, "structure": {"origin_choice": 2, "cell": {"a": 11.365}, "sites": [["Au", "8a", 0.125, 0.125, 0.125], ["Cr", "16d", 0.5, 0.5, 0.5], ["Te", "32e", 0.261, 0.261, 0.261]], "relaxed_in": "r²SCAN+rVV10", "starting_structure": "a guess, made by putting other elements into another crystal's structure, and relaxing or resizing it with learned potentials"}, "ground_state": {"method": "r²SCAN+rVV10", "program": "dft", "energy_above_hull_meV_per_atom": 0, "magnetic_order": "ferromagnetic"}, "notes_on_the_results": {"notes": ["The mean plasma frequency is 1.98 eV for the majority spin and 1.95 eV for the minority spin, which add in squares. In these sums the two spins have 0.22 and 0.13 states per eV and atom, with root-mean-square velocities of 4.23 and 5.53 × 10⁵ m/s. With one relaxation time, the current's spin polarisation is 1%, in favour of the majority spin."]}, "run_times": {"this_property": ["r²SCAN+rVV10 single point with band energies, 3 runs (14 atoms, 6×6×6 k-mesh, spin-polarised): from 16 s (bands at 29 k-points) to 61 s (bands at 320 k-points) on 16 vCPUs (AMD EPYC), summing to 94 s.", "BoltzTraP2, band interpolation and Boltzmann transport, 2 runs (14 atoms, 7 bands): 6 s (16 irreducible k-points) and 6 s (29 irreducible k-points) on 4 vCPUs (AMD EPYC).", "Together these used 26 vCPU-minutes."]}}